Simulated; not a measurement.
{"series": "Selective deposition: Hf(NEtMe)₄ [tetrakis(ethylmethylamido)hafnium] on a layer of aniline on each surface", "what_changes": "the surface", "about": "These values are gathered from the members' own records, and the series may have further members that aren't given here. A pair of members is compared in the methods that have both. The methods disagree on it if two put it in opposite orders, each by more than any stated margin, and it's otherwise too close to tell if one is within that margin. Signs are counted likewise. A percentage is null where the mean size is within the margin. Agreement between methods doesn't show that they're right.", "quantities": [{"quantity": "the whole precursor's adsorption energy on the full layer, in eV", "methods_and_checks": ["Plane-wave PAW DFT on slabs in the DFT code. Learned potentials proposed the structures, r²SCAN+rVV10 converged them, and any other method is a single point on those. Energies have no zero-point terms. Each member has the fastest of its searched reactions, by transition-state theory at 250 °C and 10 Pa, so the sort can change along the series. A product can fall back until its by-product leaves, or until a further step uses it up, which is assumed to take a second. An H atom that splits off an arriving molecule on a metal is assumed not to return. The layer is one packing in a small periodic cell, on an ideal slab, and a missing molecule repeats in every cell. A real layer has a range of gaps, and boundaries and dirt, and can spread aside to make room. A co-reactant can also change it, as by hydrolysing a silane's remaining ligands. So these numbers don't say whether a real film grows. No barrier in a layer has been checked against a measurement. Forty cases on layers were searched again, from another seed and with twice the effort. In r²SCAN+rVV10, 76 bound states moved by 0.06 eV on average (5% of the binding), and three were lower by 0.2 to 0.9 eV. 126 reactions' tops moved by 0.15 eV (13% of their mean distance from the gas's level): 12 were lower by 0.2 to 1.3 eV, and 14 higher by 0.2 to 1.0. So the fastest rate at 250 °C moved over a hundredfold on 17 of 75 faces. Both searches share their potentials and their rules for sites, and can miss the same path. These are calculated steps on ideal slabs, and no forecast of whether or where a film grows, even where the methods agree. A rule that we built on such steps called 22 of 50 published cases of selective deposition rightly (44%), where always saying “no selectivity” gets 25."], "members": [{"member": "amorphous HfO₂ with 6.7 OH per nm²", "r²SCAN+rVV10": -0.83, "rev-vdW-DF2": -0.74, "optB88-vdW": -1.13, "HSE06-D3(BJ)": -0.89, "ωB97M-V": -0.96}, {"member": "bare Cu(111)", "r²SCAN+rVV10": -0.7, "rev-vdW-DF2": -0.61, "optB88-vdW": -0.92}, {"member": "bare Ru(0001)", "r²SCAN+rVV10": -1.2, "rev-vdW-DF2": -1.01, "optB88-vdW": -1.37}, {"member": "bare W(110)", "r²SCAN+rVV10": -1.03, "rev-vdW-DF2": -0.88, "optB88-vdW": -1.23}], "agreement": {"margin": 0.1, "all methods": {"on_each_member's_sign": {"agree": 4, "disagree": 0}, "on_each_pair's_order": {"agree": 5, "disagree": 0, "too_close_to_tell": 1}}, "rev-vdW-DF2 against r²SCAN+rVV10": {"on_each_member's_sign": {"agree": 4, "disagree": 0}, "on_each_pair's_order": {"agree": 6, "disagree": 0}, "mean_difference": 0.13, "mean_absolute_difference_as_percent_of_the_mean_size": 13.8, "mean_absolute_difference_in_changes_between_members_as_percent_of_their_mean_size": 21.2}, "optB88-vdW against r²SCAN+rVV10": {"on_each_member's_sign": {"agree": 4, "disagree": 0}, "on_each_pair's_order": {"agree": 5, "disagree": 0, "too_close_to_tell": 1}, "mean_difference": -0.223, "mean_absolute_difference_as_percent_of_the_mean_size": 23.7, "mean_absolute_difference_in_changes_between_members_as_percent_of_their_mean_size": 24.1}}}, {"quantity": "the energy of the fastest reaction's top on the full layer, from the reactants, in eV", "methods_and_checks": ["Plane-wave PAW DFT on slabs in the DFT code. Learned potentials proposed the structures, r²SCAN+rVV10 converged them, and any other method is a single point on those. Energies have no zero-point terms. Each member has the fastest of its searched reactions, by transition-state theory at 250 °C and 10 Pa, so the sort can change along the series. A product can fall back until its by-product leaves, or until a further step uses it up, which is assumed to take a second. An H atom that splits off an arriving molecule on a metal is assumed not to return. The layer is one packing in a small periodic cell, on an ideal slab, and a missing molecule repeats in every cell. A real layer has a range of gaps, and boundaries and dirt, and can spread aside to make room. A co-reactant can also change it, as by hydrolysing a silane's remaining ligands. So these numbers don't say whether a real film grows. No barrier in a layer has been checked against a measurement. Forty cases on layers were searched again, from another seed and with twice the effort. In r²SCAN+rVV10, 76 bound states moved by 0.06 eV on average (5% of the binding), and three were lower by 0.2 to 0.9 eV. 126 reactions' tops moved by 0.15 eV (13% of their mean distance from the gas's level): 12 were lower by 0.2 to 1.3 eV, and 14 higher by 0.2 to 1.0. So the fastest rate at 250 °C moved over a hundredfold on 17 of 75 faces. Both searches share their potentials and their rules for sites, and can miss the same path. These are calculated steps on ideal slabs, and no forecast of whether or where a film grows, even where the methods agree. A rule that we built on such steps called 22 of 50 published cases of selective deposition rightly (44%), where always saying “no selectivity” gets 25."], "members": [{"member": "amorphous HfO₂ with 6.7 OH per nm²", "note": "O–H* + Hf(NEtMe)₄ → O–Hf(NEtMe)₃* + HNEtMe. Somewhere on its path other bonds changed too, or an inhibitor was pushed up.", "r²SCAN+rVV10": 1.39, "rev-vdW-DF2": 1.55, "optB88-vdW": 0.97, "HSE06-D3(BJ)": 1.57, "ωB97M-V": 1.17}, {"member": "bare Ru(0001)", "note": "[C₆H₅N]H* + Hf(NEtMe)₄ → [C₆H₅N]Hf(NEtMe)₃* + HNEtMe, where the inhibitor's group is in square brackets.", "r²SCAN+rVV10": -0.59, "rev-vdW-DF2": -0.33, "optB88-vdW": -0.64}, {"member": "bare W(110)", "note": "Hf(NEtMe)₄ → C₁₂H₃₁HfN₄* + H*, by C–H scission. Its product has a HfC₁₂H₃₁N₄ with no bond to the face or the layer. Whether that would stay wasn't calculated.", "r²SCAN+rVV10": -0.09, "rev-vdW-DF2": 0.13, "optB88-vdW": -0.19}], "agreement": {"margin": 0.1, "all methods": {"on_each_member's_sign": {"agree": 2, "disagree": 1}, "on_each_pair's_order": {"agree": 3, "disagree": 0}}, "rev-vdW-DF2 against r²SCAN+rVV10": {"on_each_member's_sign": {"agree": 2, "disagree": 0, "too_close_to_tell": 1}, "on_each_pair's_order": {"agree": 3, "disagree": 0}, "mean_difference": 0.213, "mean_absolute_difference_as_percent_of_the_mean_size": 30.9, "mean_absolute_difference_in_changes_between_members_as_percent_of_their_mean_size": 5.1}, "optB88-vdW against r²SCAN+rVV10": {"on_each_member's_sign": {"agree": 2, "disagree": 0, "too_close_to_tell": 1}, "on_each_pair's_order": {"agree": 3, "disagree": 0}, "mean_difference": -0.19, "mean_absolute_difference_as_percent_of_the_mean_size": 27.5, "mean_absolute_difference_in_changes_between_members_as_percent_of_their_mean_size": 18.7}}}, {"quantity": "the whole precursor's adsorption energy on the layer with one molecule missing, in eV", "methods_and_checks": ["Plane-wave PAW DFT on slabs in the DFT code. Learned potentials proposed the structures, r²SCAN+rVV10 converged them, and any other method is a single point on those. Energies have no zero-point terms. Each member has the fastest of its searched reactions, by transition-state theory at 250 °C and 10 Pa, so the sort can change along the series. A product can fall back until its by-product leaves, or until a further step uses it up, which is assumed to take a second. An H atom that splits off an arriving molecule on a metal is assumed not to return. The layer is one packing in a small periodic cell, on an ideal slab, and a missing molecule repeats in every cell. A real layer has a range of gaps, and boundaries and dirt, and can spread aside to make room. A co-reactant can also change it, as by hydrolysing a silane's remaining ligands. So these numbers don't say whether a real film grows. No barrier in a layer has been checked against a measurement. Forty cases on layers were searched again, from another seed and with twice the effort. In r²SCAN+rVV10, 76 bound states moved by 0.06 eV on average (5% of the binding), and three were lower by 0.2 to 0.9 eV. 126 reactions' tops moved by 0.15 eV (13% of their mean distance from the gas's level): 12 were lower by 0.2 to 1.3 eV, and 14 higher by 0.2 to 1.0. So the fastest rate at 250 °C moved over a hundredfold on 17 of 75 faces. Both searches share their potentials and their rules for sites, and can miss the same path. These are calculated steps on ideal slabs, and no forecast of whether or where a film grows, even where the methods agree. A rule that we built on such steps called 22 of 50 published cases of selective deposition rightly (44%), where always saying “no selectivity” gets 25."], "members": [{"member": "amorphous HfO₂ with 6.7 OH per nm²", "r²SCAN+rVV10": -0.98, "rev-vdW-DF2": -0.79, "optB88-vdW": -1.29, "HSE06-D3(BJ)": -1.03, "ωB97M-V": -1.17}, {"member": "bare Cu(111)", "r²SCAN+rVV10": -0.73, "rev-vdW-DF2": -0.66, "optB88-vdW": -1.0}, {"member": "bare Ru(0001)", "r²SCAN+rVV10": -3.12, "rev-vdW-DF2": -2.33, "optB88-vdW": -2.41}, {"member": "bare W(110)", "r²SCAN+rVV10": -1.23, "rev-vdW-DF2": -1.06, "optB88-vdW": -1.4}], "agreement": {"margin": 0.1, "all methods": {"on_each_member's_sign": {"agree": 4, "disagree": 0}, "on_each_pair's_order": {"agree": 6, "disagree": 0}}, "rev-vdW-DF2 against r²SCAN+rVV10": {"on_each_member's_sign": {"agree": 4, "disagree": 0}, "on_each_pair's_order": {"agree": 6, "disagree": 0}, "mean_difference": 0.305, "mean_absolute_difference_as_percent_of_the_mean_size": 20.1, "mean_absolute_difference_in_changes_between_members_as_percent_of_their_mean_size": 29.4}, "optB88-vdW against r²SCAN+rVV10": {"on_each_member's_sign": {"agree": 4, "disagree": 0}, "on_each_pair's_order": {"agree": 6, "disagree": 0}, "mean_difference": -0.01, "mean_absolute_difference_as_percent_of_the_mean_size": 24.1, "mean_absolute_difference_in_changes_between_members_as_percent_of_their_mean_size": 42.6}}}, {"quantity": "the energy of the fastest reaction's top on the layer with one molecule missing, from the reactants, in eV", "methods_and_checks": ["Plane-wave PAW DFT on slabs in the DFT code. Learned potentials proposed the structures, r²SCAN+rVV10 converged them, and any other method is a single point on those. Energies have no zero-point terms. Each member has the fastest of its searched reactions, by transition-state theory at 250 °C and 10 Pa, so the sort can change along the series. A product can fall back until its by-product leaves, or until a further step uses it up, which is assumed to take a second. An H atom that splits off an arriving molecule on a metal is assumed not to return. The layer is one packing in a small periodic cell, on an ideal slab, and a missing molecule repeats in every cell. A real layer has a range of gaps, and boundaries and dirt, and can spread aside to make room. A co-reactant can also change it, as by hydrolysing a silane's remaining ligands. So these numbers don't say whether a real film grows. No barrier in a layer has been checked against a measurement. Forty cases on layers were searched again, from another seed and with twice the effort. In r²SCAN+rVV10, 76 bound states moved by 0.06 eV on average (5% of the binding), and three were lower by 0.2 to 0.9 eV. 126 reactions' tops moved by 0.15 eV (13% of their mean distance from the gas's level): 12 were lower by 0.2 to 1.3 eV, and 14 higher by 0.2 to 1.0. So the fastest rate at 250 °C moved over a hundredfold on 17 of 75 faces. Both searches share their potentials and their rules for sites, and can miss the same path. These are calculated steps on ideal slabs, and no forecast of whether or where a film grows, even where the methods agree. A rule that we built on such steps called 22 of 50 published cases of selective deposition rightly (44%), where always saying “no selectivity” gets 25."], "members": [{"member": "amorphous HfO₂ with 6.7 OH per nm²", "note": "O–H* + Hf(NEtMe)₄ → O–Hf(NEtMe)₃* + HNEtMe. Somewhere on its path other bonds changed too, or an inhibitor was pushed up.", "r²SCAN+rVV10": 0.3, "rev-vdW-DF2": 0.25, "optB88-vdW": -0.33, "HSE06-D3(BJ)": 0.29, "ωB97M-V": 0.29}, {"member": "bare Cu(111)", "note": "Hf(NEtMe)₄ → C₁₂H₃₁HfN₄* + H*, by C–H scission.", "rev-vdW-DF2": 1.93, "optB88-vdW": 1.54}, {"member": "bare Ru(0001)", "note": "Hf(NEtMe)₄ → C₁₂H₃₁HfN₄* + H*, by C–H scission.", "r²SCAN+rVV10": -2.57, "rev-vdW-DF2": -1.8, "optB88-vdW": -1.78}, {"member": "bare W(110)", "note": "Hf(NEtMe)₄ → C₁₂H₃₁HfN₄* + H*, by C–H scission.", "r²SCAN+rVV10": -0.7, "rev-vdW-DF2": -0.49, "optB88-vdW": -0.74}]}]}